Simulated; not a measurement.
{"formula": "RuV4S8", "space_group": "P6_3/mmc", "property": "orbital make-up of the electronic states", "method": {"name": "r²SCAN, with Löwdin's projections of the states", "program": "our DFT code", "known_error": "In our tests on 61 crystals, our DFT code and VASP agreed within 0.05 eV on a centre and 1 point on a share nine times in ten, but another choice of orbitals often changes a share by 10 to 60% of itself, and typically moves a centre by 0.1 eV, or by 0.3 for an early metal's d and 0.7 for a metal's p."}, "notes": ["Our DFT code projects the states on free atoms' orbitals, made orthogonal by Löwdin's method, and our own script averages over energy, so counts and shares are approximate.", "A shell's centre is the mean energy of the middle 80% of its filled states, over all its element's atoms, and its marks are the means around their 10% and 90% points. Its count includes its share of the bonds, so a formally empty shell has one too.", "Energies are from the Fermi level, and states are counted down to −12 eV, or −17 for V 3d and S 3p. A shell may have gaps between its marks, so its centre is a mean and needn't be a level. Weight in a distant band can pull a mark far out, and the centre too.", "Densities of states are of both spins, and are converged to about 5%, except beside narrow peaks and in dips. Those at the Fermi level are averaged over about 0.1 eV, so beside a steep edge they take in its tail.", "The rest of the states lies in shells that aren't named, such as most elements' outer s, or in no orbital, as between the atoms. Most metals' empty p shells aren't projected on, so their neighbours' counts and shares take in part of that weight.", "The remaining notes are on the crystal's structure and ground state.", "Without a U, r²SCAN can turn an insulating sulfide or selenide with moments into a metal, as r²SCAN did GaV₄S₈ in our tests, though most such metals had no gap in HSE06 either."], "caution": "The crystal's structure or ground state is in some doubt; see the notes after the results.", "values": {"filled_shells": {"Ru 4d": {"electrons_per_atom": 6.9, "centre_eV": -2.93, "lower_mark_eV": -6.2, "upper_mark_eV": -1.0}, "V 3d": {"electrons_per_atom": 3.9, "centre_eV": -2.53, "lower_mark_eV": -7.0, "upper_mark_eV": -0.4}, "S 3p": {"electrons_per_atom": 4.4, "centre_eV": -4.12, "lower_mark_eV": -6.4, "upper_mark_eV": -1.9}}, "states_at_the_fermi_level_per_eV_per_atom": 0.24, "mean_states_per_eV_per_atom_in_ranges_from_the_fermi_level": {"−1.5 to 0 eV": 0.58, "−0.3 to 0 eV": 0.5, "0 to 0.3 eV": 0.2, "0 to 1.5 eV": 0.5}, "shares_at_the_fermi_level_percent": {"V 3d": 54, "S 3p": 24, "Ru 4d": 17, "the rest": 4}, "states_at_the_fermi_level_per_eV_per_atom_of_its_element": {"Ru 4d": 0.53, "V 3d": 0.42, "S 3p": 0.094}}, "structure": {"cell": {"a": 6.398, "c": 11.674}, "sites": [["Ru", "2a", 0, 0, 0], ["V", "2b", 0, 0, 0.25], ["V", "6h", 0.4918, 0.9836, 0.25], ["S", "4f", "1/3", "2/3", 0.1207], ["S", "12k", 0.1664, 0.3328, 0.6269]], "relaxed_in": "r²SCAN", "starting_structure": "a guess, made by putting other elements into a known structure and scaling its cell"}, "ground_state": {"method": "r²SCAN", "program": "our DFT code", "energy_above_hull_meV_per_atom": 82, "magnetic_order": "ferrimagnetic", "kind_of_order_is_decided_in_this_method": false}, "notes_on_the_results": {"notes": ["Within 1.5 eV of the Fermi level the density of states, per eV and atom and averaged over about 0.1 eV, is highest (1.24) at +1.45 eV. Within 1.5 eV of the Fermi level it is lowest (0.18) at +0.10 eV.", "The remaining notes are on the crystal's structure and ground state.", "The magnetic order is undecided, since the lowest states are too close to rank with confidence. DFT often gives a metal weak moments that the real one lacks, so this one's may not be real."]}, "run_times": {"this_property": ["Our DFT code, r²SCAN single point with density of states, 2 runs (26 atoms, 864-point k-mesh for the density of states, spin-polarised): 2.1 min (147 k-points) and 8.7 min (500 k-points) on 16 vCPUs."]}}